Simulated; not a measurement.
{"material": "P4mm BaTiO₃(100) on P4/nmm LaCuOSe(102)", "family": "junctions of semiconductors and insulators", "design": {"substrate": "LaCuOSe", "film": "BaTiO3", "fit": 1}, "method": "One abrupt interface between two stoichiometric slabs in vacuum, at 0 K, with the film strained to the substrate. Indices are on the axes of each space group's standard setting. Each crystal was relaxed beforehand in r²SCAN+rVV10 in VASP. The learned potential PET-MAD ranked its faces and endings, and with D3 chose the arrangement, and but for magnetic metals and some other magnets set the film's thinning and inner displacements and each slab's far face, which DFT holds as they are. r²SCAN+rVV10 in our DFT code (PAW, 480 eV, dipole correction) relaxed up to 6 Å on each side of the interface, and the same atoms of each slab alone, for up to three pairs of endings. The values are those of the pair with the highest work of separation less the cost of its two cuts, which is the potential's less what the bare slabs gain in DFT. Band edges are those of the unstrained bulk crystals in HSE06, plus any spin–orbit shift from r²SCAN in VASP, lined up by the atoms' potentials in each slab's middle, and followed to the interface along any field there.", "check_against_measurements": {"summary": "The valence offsets were compared with published measurements on 103 pairs, whatever face was measured, and the conduction offsets on 40, many of them derived from measured gaps. They were 0.91 and 0.93 eV off (root mean square). Half of the valence offsets were within 0.38 eV, but 19 missed by over 1 eV, and the worst by 3.9 eV. Sorted afterwards, those with a face that is said to be made neutral by a partly filled plane, or with a warning of a field, did no better than predicting no change, and those with a gap of over 6 eV were about 1.2 eV off. The work and the dipole are unchecked. About a fifth of the library was added after this comparison: most of its magnets, ordered alloys and semimetals, every crystal of over 24 atoms, and those with Pr, Nd or a noble gas.", "properties": {"valence offset": {"bar": "missed, with a mean error in a change of 0.92 eV, against a bar of 0.35 and 1.76 for predicting no change", "least_change_taken_as_resolved": "0.95 eV"}, "conduction offset": {"bar": "missed, with a mean error in a change of 0.70 eV, against a bar of 0.35 and 1.42 for predicting no change", "least_change_taken_as_resolved": "0.95 eV"}}}, "warnings": ["Nothing tests how far the two crystals would react in time, or whether this interface could be grown. Other faces, endings or oxygen contents can give very different values."], "substrate": {"formula": "LaCuOSe", "space_group": "P4/nmm", "lattice_lengths_A": [4.043, 4.043, 8.748], "face": "(102)", "cells_in_the_ending": 1, "outer_planes_before_relaxing": "CuO, LaSe at 0.6 Å, LaSe at 0.9 Å, CuO at 1.5 Å", "on_the_relaxed_bare_face": "each element's outermost atom lies at a depth of 0.0 Å for O, 0.4 Å for Se, 0.6 Å for Cu and 0.7 Å for La", "hse06_gap_eV": 2.62, "r2scan_rvv10_gap_without_spin_orbit_coupling_eV": 1.82, "spin_orbit_coupling_included": true, "bare_ionisation_energy_eV": 4.48, "bare_electron_affinity_eV": 1.86}, "film": {"formula": "BaTiO3", "space_group": "P4mm", "lattice_lengths_A": [3.976, 3.976, 4.038], "face": "(100)", "cells_in_the_ending": 1, "outer_planes_before_relaxing": "TiO₂, BaO at 2.0 Å", "on_the_relaxed_bare_face": "each element's outermost atom lies at a depth of 0.0 Å for O, 0.1 Å for Ti and 1.9 Å for Ba", "note": "The lattice lengths are the unstrained crystal's, and the bare levels the strained film's.", "hse06_gap_eV": 3.28, "r2scan_rvv10_gap_without_spin_orbit_coupling_eV": 2.21, "spin_orbit_coupling_included": true, "bare_ionisation_energy_eV": 7.43, "bare_electron_affinity_eV": 4.15}, "fit": "3 cells of BaTiO₃(100) on 1 of LaCuOSe(102), with [001] along [010], in 48.2 Å² and 131 atoms; the film is strained by +0.1% and −0.1% in the plane and +0.3% along its normal", "values": {"valence_offset_eV": -2.38, "conduction_offset_eV": -1.72, "work_of_separation_J_per_m2": 1.49, "shortest_distance_across_A": 1.94, "interface_dipole_eV": 0.57, "alignment": "staggered (type II), with the lower conduction edge in BaTiO₃ and the higher valence edge in LaCuOSe"}, "standard_errors": {}, "definitions": {"valence_offset_eV": "The film's valence edge less the substrate's.", "conduction_offset_eV": "The film's conduction edge less the substrate's.", "work_of_separation_J_per_m2": "The energy to part the interface into two relaxed slabs, with the film still strained.", "shortest_distance_across_A": "The shortest distance between an atom of the substrate and one of the film.", "interface_dipole_eV": "How far joining raises the film's levels against the substrate's, from where a common vacuum level puts them."}, "search": ["the learned potential PET-MAD, with D3's dispersion, relaxed 32 placings of 2 pairs of endings, and has a work of separation of 1.56 J/m² for this one", "LaCuOSe ends, before relaxing and in one cell of its face, in CuO, LaSe at 0.6 Å, LaSe at 0.9 Å, CuO at 1.5 Å", "BaTiO₃ ends, before relaxing and in one cell of its face, in TiO₂, BaO at 2.0 Å"], "other_endings": ["in the same DFT with BaTiO₃ ending in BaO, TiO₂ at 2.0 Å, which ranks 0.69 J/m² behind: valence offset −1.55 eV, conduction offset −0.89 eV, dipole −2.16 eV and work of separation 0.80 J/m², with a bare ionisation energy of 3.87 eV for BaTiO₃ and O–Cu nearest across (its joined cell's furthest atom, of La, moved 0.31 Å)"], "bonding": "shortest distance across 1.94 Å (Ti–O, the film's atom first); contacts within 1.17 times their covalent radii and 0.7 Å of both atoms' shortest: Ti–O 2.1 per nm² at 1.94 Å, O–Cu 2.1 per nm² at 2.04 Å, O–La 4.2 per nm² at 2.47–2.75 Å, Ti–Se 2.1 per nm² at 2.69 Å", "structure": {"cell_A": [[4.043, 0.0, 0.0], [0.0, 11.912, 0.0], [0.0, 0.0, 53.76]], "symbols": "Cu O Se La La Se Cu O Cu O Se La La Se Cu O Cu O Se La La Se Cu O Cu O Se La La Se Cu O Cu O Se La La Se Cu O Cu O Se La La Se Cu O Cu O Se La La Se Cu O Ba O Ti O O Ba O Ti O O Ba O Ti O O Ba O Ti O O Ba O Ti O O Ba O Ti O O Ba O Ti O O Ba O Ti O O Ba O Ti O O Ba O Ti O O Ba O Ti O O Ba O Ti O O Ba O Ti O O Ba O Ti O O Ba O Ti O O", "substrate_atoms": 56, "positions_from_the_learned_potential_A": [[0.0, 7.51, 7.87], [0.0, 1.4, 7.36], [4.04, 9.9, 7.72], [4.04, 3.62, 8.03], [2.02, 0.49, 8.11], [2.02, 6.24, 8.11], [2.02, 8.87, 8.8], [2.02, 2.75, 8.8], [0.01, 10.06, 10.18], [4.04, 4.1, 10.28], [0.0, 0.61, 10.74], [4.04, 6.41, 10.91], [2.02, 3.21, 11.15], [2.02, 9.0, 11.26], [2.02, 11.44, 11.72], [2.02, 5.49, 11.74], [0.0, 0.94, 13.21], [0.0, 6.89, 13.21], [0.0, 3.39, 13.7], [0.0, 9.17, 13.86], [2.02, 5.99, 14.05], [2.02, 11.77, 14.21], [2.02, 2.31, 14.7], [2.02, 8.26, 14.7], [0.0, 3.68, 16.18], [0.0, 9.64, 16.18], [0.0, 6.13, 16.67], [0.0, 0.0, 16.83], [2.02, 8.73, 17.02], [2.02, 2.6, 17.18], [2.02, 5.05, 17.67], [2.02, 11.01, 17.67], [0.0, 6.42, 19.15], [0.0, 0.47, 19.15], [0.0, 8.88, 19.64], [0.0, 2.75, 19.8], [2.02, 11.47, 19.99], [2.02, 5.34, 20.15], [2.02, 7.8, 20.64], [2.02, 1.84, 20.64], [0.01, 9.12, 22.14], [4.04, 3.24, 22.09], [0.01, 11.62, 22.54], [0.0, 5.51, 22.76], [2.02, 2.32, 22.95], [2.03, 8.06, 23.16], [2.04, 10.52, 23.42], [2.02, 4.6, 23.55], [4.02, 11.9, 25.06], [0.01, 6.0, 25.13], [4.01, 2.41, 25.55], [0.04, 8.21, 25.98], [2.01, 5.0, 25.88], [1.99, 10.75, 25.92], [1.99, 1.31, 26.42], [2.06, 7.27, 26.61], [0.19, 1.11, 46.36], [2.14, 3.13, 46.4], [2.24, 3.07, 44.51], [0.1, 3.11, 44.5], [2.15, 1.15, 44.49], [0.18, 1.1, 42.46], [2.14, 3.13, 42.46], [2.27, 3.03, 40.49], [0.07, 3.14, 40.49], [2.14, 1.17, 40.49], [0.19, 1.1, 38.5], [2.14, 3.13, 38.5], [2.27, 3.03, 36.5], [0.07, 3.14, 36.5], [2.14, 1.17, 36.5], [0.19, 1.1, 34.51], [2.14, 3.13, 34.51], [2.28, 3.06, 32.58], [0.07, 3.14, 32.53], [2.14, 1.17, 32.53], [0.2, 1.09, 30.54], [2.13, 3.12, 30.57], [2.32, 3.08, 28.73], [0.05, 3.07, 28.7], [2.09, 1.12, 28.48], [0.19, 5.08, 46.36], [2.14, 7.1, 46.4], [2.24, 7.04, 44.51], [0.1, 7.09, 44.5], [2.15, 5.12, 44.49], [0.18, 5.08, 42.46], [2.14, 7.1, 42.46], [2.27, 7.01, 40.49], [0.07, 7.11, 40.49], [2.14, 5.15, 40.49], [0.19, 5.07, 38.5], [2.14, 7.1, 38.5], [2.27, 7.01, 36.5], [0.07, 7.11, 36.5], [2.14, 5.15, 36.5], [0.19, 5.07, 34.51], [2.14, 7.1, 34.51], [2.26, 7.01, 32.55], [0.06, 7.09, 32.51], [2.13, 5.14, 32.52], [0.18, 5.13, 30.44], [2.12, 7.04, 30.49], [2.22, 7.26, 28.56], [0.03, 7.18, 28.42], [2.11, 4.94, 28.33], [0.19, 9.05, 46.36], [2.14, 11.07, 46.4], [2.24, 11.01, 44.51], [0.1, 11.06, 44.5], [2.15, 9.09, 44.49], [0.18, 9.05, 42.46], [2.14, 11.07, 42.46], [2.27, 10.98, 40.49], [0.07, 11.08, 40.49], [2.14, 9.12, 40.49], [0.19, 9.04, 38.5], [2.14, 11.07, 38.5], [2.27, 10.98, 36.5], [0.07, 11.08, 36.5], [2.14, 9.12, 36.5], [0.19, 9.04, 34.51], [2.14, 11.07, 34.51], [2.26, 10.99, 32.55], [0.07, 11.06, 32.53], [2.14, 9.11, 32.5], [0.17, 9.09, 30.53], [2.13, 11.1, 30.53], [2.31, 11.11, 28.58], [0.02, 11.03, 28.57], [2.11, 9.07, 28.63]], "relaxed_positions_A": [[0.0, 7.51, 7.87], [0.0, 1.4, 7.36], [4.04, 9.9, 7.72], [4.04, 3.62, 8.03], [2.02, 0.49, 8.11], [2.02, 6.24, 8.11], [2.02, 8.87, 8.8], [2.02, 2.75, 8.8], [0.01, 10.06, 10.18], [4.04, 4.1, 10.28], [0.0, 0.61, 10.74], [4.04, 6.41, 10.91], [2.02, 3.21, 11.15], [2.02, 9.0, 11.26], [2.02, 11.44, 11.72], [2.02, 5.49, 11.74], [0.0, 0.94, 13.21], [0.0, 6.89, 13.21], [0.0, 3.39, 13.7], [0.0, 9.17, 13.86], [2.02, 5.99, 14.05], [2.02, 11.77, 14.21], [2.02, 2.31, 14.7], [2.02, 8.26, 14.7], [0.0, 3.68, 16.18], [0.0, 9.64, 16.18], [0.0, 6.13, 16.67], [0.0, 0.0, 16.83], [2.02, 8.73, 17.02], [2.02, 2.6, 17.18], [2.02, 5.05, 17.67], [2.02, 11.01, 17.67], [0.0, 6.42, 19.15], [0.0, 0.47, 19.15], [0.0, 8.88, 19.64], [0.0, 2.75, 19.8], [2.02, 11.47, 19.99], [2.02, 5.34, 20.15], [2.02, 7.8, 20.64], [2.02, 1.84, 20.64], [0.01, 9.13, 22.13], [4.04, 3.23, 22.1], [0.02, 11.61, 22.57], [-0.0, 5.51, 22.75], [2.02, 2.3, 22.96], [2.03, 8.06, 23.17], [2.05, 10.49, 23.41], [2.02, 4.6, 23.56], [4.02, 11.91, 25.05], [0.0, 6.01, 25.14], [4.01, 2.41, 25.58], [0.03, 8.23, 25.92], [2.01, 5.02, 25.88], [2.01, 10.77, 25.94], [1.98, 1.32, 26.47], [2.05, 7.3, 26.63], [0.18, 1.11, 46.38], [2.13, 3.13, 46.43], [2.23, 3.08, 44.54], [0.09, 3.12, 44.53], [2.14, 1.15, 44.52], [0.17, 1.11, 42.48], [2.13, 3.13, 42.49], [2.26, 3.04, 40.52], [0.06, 3.14, 40.52], [2.13, 1.18, 40.52], [0.18, 1.1, 38.52], [2.13, 3.13, 38.52], [2.26, 3.04, 36.53], [0.06, 3.14, 36.53], [2.13, 1.18, 36.53], [0.18, 1.1, 34.53], [2.13, 3.13, 34.53], [2.27, 3.07, 32.59], [0.06, 3.13, 32.55], [2.13, 1.17, 32.56], [0.19, 1.09, 30.55], [2.12, 3.12, 30.59], [2.31, 3.08, 28.75], [0.04, 3.07, 28.74], [2.09, 1.12, 28.5], [0.18, 5.08, 46.38], [2.13, 7.1, 46.43], [2.23, 7.05, 44.54], [0.09, 7.09, 44.53], [2.14, 5.12, 44.52], [0.17, 5.08, 42.48], [2.13, 7.1, 42.49], [2.26, 7.01, 40.52], [0.06, 7.12, 40.52], [2.13, 5.15, 40.52], [0.18, 5.07, 38.52], [2.13, 7.1, 38.52], [2.26, 7.01, 36.53], [0.06, 7.12, 36.53], [2.13, 5.15, 36.53], [0.18, 5.07, 34.53], [2.13, 7.1, 34.53], [2.26, 7.02, 32.54], [0.06, 7.09, 32.54], [2.13, 5.13, 32.55], [0.18, 5.14, 30.45], [2.12, 7.04, 30.53], [2.23, 7.25, 28.56], [0.03, 7.18, 28.46], [2.1, 4.95, 28.35], [0.18, 9.05, 46.38], [2.13, 11.07, 46.43], [2.23, 11.02, 44.54], [0.09, 11.06, 44.53], [2.14, 9.09, 44.52], [0.17, 9.05, 42.48], [2.13, 11.07, 42.49], [2.26, 10.98, 40.52], [0.06, 11.09, 40.52], [2.13, 9.12, 40.52], [0.18, 9.04, 38.52], [2.13, 11.07, 38.52], [2.26, 10.98, 36.53], [0.06, 11.09, 36.53], [2.13, 9.12, 36.53], [0.18, 9.04, 34.53], [2.13, 11.07, 34.53], [2.26, 11.0, 32.55], [0.06, 11.06, 32.56], [2.13, 9.1, 32.53], [0.17, 9.08, 30.54], [2.13, 11.1, 30.56], [2.3, 11.09, 28.59], [0.02, 11.03, 28.6], [2.12, 9.08, 28.67]], "largest_force_eV_per_A": 0.029}, "run_times": ["structure search with the learned potential PET-MAD and D3 (131 atoms): 264 s on 16 vCPUs (AMD EPYC).", "r²SCAN+rVV10 potentials and edges of a bulk crystal in our DFT code, 2 runs (5 to 8 atoms): 5 to 7 s each on 16 vCPUs (AMD EPYC, Intel Xeon).", "HSE06 band edges of a bulk crystal in our DFT code, 2 runs (5 to 8 atoms): 14 s each on 16 vCPUs (Intel Xeon).", "r²SCAN+rVV10 relaxation of a slab in our DFT code, 5 runs (56 to 131 atoms): 71 to 646 s each on 16 vCPUs (AMD EPYC, Intel Xeon).", "r²SCAN+rVV10 single point of a slab in our DFT code, 5 runs (56 to 131 atoms): 45 to 214 s each on 16 vCPUs (AMD EPYC, Intel Xeon)."]}